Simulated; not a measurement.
{"reaction": "Ti(CH3)Cl3 + SiH2Cl2 → Ti(SiHCl2)Cl3 + CH4", "what": "Silylation in the gas: the SiHCl2 of SiH2Cl2 takes the place of CH3 on Ti, and that leaves with its H.", "about": "One reaction of two uncharged molecules in the gas. The first is a precursor for atomic layer or chemical vapour deposition, a fragment of one or the product of its earlier exchanges, and the other a co-reactant, etchant, by-product or radical that it may meet. Such reactions run where doses overlap, and are only analogues of those on a surface. The reaction was listed by rule, so the same pair may react faster in another way, and its molecules may never have been made. Each is taken as a monomer, though some, such as BH3 and many of Al's, dimerise. Formulas show which atoms are joined, and no multiple bonds.", "method": {"program": "PySCF 2.15.1, in Gaussian basis sets with density fitting. Elements beyond Kr have scalar-relativistic core potentials, and lighter ones no relativity.", "search": "The learned potential OrbMol-v2 searched each molecule's shapes, conformers and spins. It sought the path from random guesses with the bonds half made, and by drawing the free molecules together, and followed each saddle down on both sides. Isomers of one complex are taken to interconvert freely.", "structures": "The lowest few forms of each molecule and the lowest path's saddles were relaxed in ωB97X-D3(BJ), in def2-TZVP with def2-SVP on C and H. So were that path's intermediates, and the reactants' complex and the deepest one where the potential binds them by over 34 kJ/mol, in one whole spin. That functional also gave the harmonic vibrations (by finite differences), the dipoles, the Mayer bond orders and the Hirshfeld charges, whose free atoms are spherical, spin-restricted Hartree–Fock ones.", "energies": "Single points on those structures in def2-TZVPD, with no counterpoise correction. ωB97M-V is the main method, and each molecule has the spin that is lowest in it. Open shells are unrestricted, and so is a singlet saddle, pair's complex or molecule with a partly filled d shell, where ωB97X-D3(BJ) finds that lower. Those states were tested for stability only in that functional, from which the others start. The d⁰ molecules of Cr, Ru and Os were tested too, unless a doubt says otherwise, but are taken as open shells only where all four functionals prefer that by 8 kJ/mol or more, since exact exchange favours it. Other singlet molecules are restricted and untested. r²SCAN has no exact exchange, and usually puts barriers too low. Spin–orbit coupling is left out, but for the levels of free O, OH and halogen atoms, which are from separate first-order PBE0 runs in our DFT code.", "CCSD(T)": "On restricted Hartree–Fock orbitals with a frozen core, in def2-TZVPP, plus MP2's change on going to def2-QZVPP. It isn't extrapolated to a complete basis. Transition metals' outer s and p shells, and the d shells of Ga to Br and In to I, are correlated in these valence bases with no counterpoise correction, which overbinds their saddles and complexes (by up to 26 kJ/mol, or 39%, in a few tests in MP2).", "thermal_terms": "Ideal gases at 1 bar, of rigid rotors with unscaled harmonic vibrations, each in one conformer. The entropy of modes under about 100 cm⁻¹ is damped by Grimme's formula. All the methods share these terms.", "rates": "Transition-state theory from the free reactants over each saddle, with Eckart's tunnelling. That is in series with their meeting, as hard spheres 5 Å across, and with the products' parting, by detailed balance with such a meeting (or for a single product, with its falling apart at kT/h). They're forward rates, in the limit of high pressure, with any complex in a steady state. An error of 10 kJ/mol changes one eightfold at 300 °C. The shared entropies' error can be tenfold too, and isn't in the spread."}, "known_errors": ["Against measurements on small molecules, ωB97M-V missed three of our five marks. Its reaction enthalpies are off by 7 kJ/mol on average (8%) in 27 cases with no transition metal, which passed, and by 20 (24%) in 14 with one, which missed. Its 16 rates of abstraction are off threefold on average, which passed. Its 12 other rates are off twentyfold, and their changes between like cases by 106%, which missed. The worst are its only two of transition metals: Ti(NMe2)4 with NH3 is ten million times too slow, for no known reason, and Fe(CO)4 with H2, which changes spin, 20,000 times too fast. Its 20 activation energies are off by 7 kJ/mol (42%), which missed. In that order CCSD(T), which lacks that Ti case, is off by 6%, 16%, elevenfold, eightfold and 21%. Four more cases have no calculated rate. Nearly all the rates are of silanes and germanes, and none is of Mo, W, Ru, Rh or Ir, nor of an exchange between centres, a silylation, an addition to an oxo or a transfer of O.", "In 47 random cases with a rate, most of them small, a separate search from other random starts gave one over ten times higher in 1 (2%), by 300,000 times, and over ten times lower in 2.", "DFT refines only the potential's lowest saddle for a stage, unless that fails. "], "molecules": {"Ti(CH3)Cl3": {"spin": "singlet", "reacting_bonds": ["Ti–C 2.01 Å, order 1.20"], "dipole_D": 1.74, "symmetry_number": 3}, "SiH2Cl2": {"spin": "singlet", "reacting_bonds": ["H–Si 1.47 Å, order 0.94"], "dipole_D": 1.23, "symmetry_number": 2}, "Ti(SiHCl2)Cl3": {"spin": "singlet", "reacting_bonds": ["Ti–Si 2.50 Å, order 0.93"], "dipole_D": 1.23, "symmetry_number": 1}, "CH4": {"spin": "singlet", "reacting_bonds": ["H–C 1.10 Å, order 1.00"], "dipole_D": 0.0, "symmetry_number": 12}}, "reaction_enthalpy_at_298_K_kJ_mol": {"ωB97M-V": 0.0, "PW6B95-D3(BJ)": -7.5, "PBE0-D3(BJ)": -6.6, "r²SCAN-D4": 3.3, "CCSD(T)": 1.2, "range": "10.8 kJ/mol, of values near zero", "signs": "differ"}, "of_which_zero_point_kJ_mol": 5.1, "reaction_entropy_at_298_K_J_mol_K": -21.0, "ωB97M-V_reaction_free_energy_at_1_bar_kJ_mol": {"100 °C": 9.1, "200 °C": 13.3, "300 °C": 17.9, "400 °C": 22.7}, "paths": [{"whole_spin": "singlet", "tries": 192, "path": "The lowest found. A lower one may exist.", "stages": [{"saddle_between": "the reactants' complex and the products' complex, by descents in DFT", "imaginary_mode_cm-1": "1018i", "enthalpy_over_the_free_reactants_at_298_K_kJ_mol": {"ωB97M-V": 116.1, "PW6B95-D3(BJ)": 102.8, "PBE0-D3(BJ)": 89.9, "r²SCAN-D4": 97.4, "CCSD(T)": 108.1, "range": "26.2 kJ/mol, 25% of their mean size", "signs": "agree"}, "of_which_zero_point_kJ_mol": 3.1, "entropy_at_298_K_J_mol_K": -173.4, "parting": ["Ti–C 2.21 Å, order 0.80", "H–Si 1.75 Å, order 0.35"], "forming": ["Ti–Si 2.70 Å, order 0.52", "H–C 1.44 Å, order 0.34"], "other_bonds_between_the_two": ["Ti–H 1.75 Å, order 0.31"], "charge_on_the_first_reactants_atoms_e": 0.0, "structure_Å": "Ti 0.00 0.00 0.00; C -0.73 -0.12 -2.08; H -1.64 0.48 -1.93; H -0.98 -1.19 -2.06; H -0.29 0.12 -3.06; Cl 0.21 2.01 0.85; Cl -1.96 -0.81 0.66; Cl 1.55 -1.44 0.56; Cl 1.85 2.71 -2.32; Si 2.16 0.96 -1.30; H 0.56 0.35 -1.62; H 3.04 1.21 -0.16; Cl 3.06 -0.36 -2.58"}]}], "rates": {"°C": [100, 200, 300, 400], "log10_rate_constant_cm3_per_molecule_and_s": {"ωB97M-V": [-31.5, -28.2, -25.9, -24.3], "PW6B95-D3(BJ)": [-29.7, -26.7, -24.7, -23.3], "PBE0-D3(BJ)": [-27.9, -25.3, -23.5, -22.3], "r²SCAN-D4": [-28.9, -26.1, -24.2, -22.9], "CCSD(T)": [-30.4, -27.3, -25.2, -23.7], "range": [3.6, 2.9, 2.4, 2.0]}, "ωB97M-V_log10_chance_per_collision": [-22.0, -18.7, -16.5, -14.9], "ωB97M-V_limited_at_300_°C_by": "a saddle", "ωB97M-V_tunnelling_factor_at_the_highest_saddle": [2.1, 1.6, 1.3, 1.2]}, "run_times": ["search over shapes, conformers and spins, with the learned potential OrbMol-v2, 4 runs (5 to 8 atoms): 9 to 27 s each on 4 vCPUs (AMD EPYC, Intel Xeon).", "ωB97X-D3(BJ) relaxations and vibrations, and single points in four functionals, in PySCF, 2 runs (8 atoms): 237 to 386 s each on 8 vCPUs (AMD EPYC).", "ωB97X-D3(BJ) relaxations and vibrations, and single points in four functionals, in PySCF, 2 runs (5 atoms): 15 to 66 s each on 4 vCPUs (AMD EPYC).", "search for a reaction's path, with the learned potential OrbMol-v2, 2 runs (13 atoms): 204 to 352 s each on 16 vCPUs (Intel Xeon).", "ωB97X-D3(BJ) saddle search and vibrations, and single points in four functionals, in PySCF (13 atoms): 2,110 s on 16 vCPUs (AMD EPYC).", "CCSD(T) in a triple-zeta basis, and MP2 in that and a quadruple-zeta one, in PySCF (13 atoms): 5,014 s on 32 vCPUs (AMD EPYC).", "CCSD(T) in a triple-zeta basis, and MP2 in that and a quadruple-zeta one, in PySCF (8 atoms): 796 s on 8 vCPUs (AMD EPYC).", "CCSD(T) in a triple-zeta basis, and MP2 in that and a quadruple-zeta one, in PySCF, 2 runs (5 atoms): 7 to 63 s each on 4 vCPUs (AMD EPYC).", "CCSD(T) in a triple-zeta basis, and MP2 in that and a quadruple-zeta one, in PySCF (8 atoms): 1,381 s on 16 vCPUs (Intel Xeon)."]}